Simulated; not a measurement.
{"formula": "FeTc2O8", "space_group": "C2/m", "property": "Bader charges", "method": {"name": "r²SCAN+rVV10, with Bader's analysis of the density", "program": "our DFT code", "known_error": "In our tests on over 100 crystals, our DFT code's and VASP's mean charges of an element differed by 0.01 e in the median, and by about 0.3 e at most, in perchlorates, where our DFT code's match a calculation with all the electrons."}, "notes": ["Sites are numbered by element in the order of the structure's list, and are given only where an element's atoms differ by 0.05 e or more.", "A Bader charge is not an oxidation state: in a salt it's usually smaller, and in an alloy it also counts how the atoms share the space.", "Our own script averages the atoms' charges, and gives any maximum of the density on a bond between two like atoms of a non-metal or metalloid to those atoms.", "Electrons between the atoms, as in an electride, count as an atom's unless the density has a maximum there.", "The remaining notes are on the crystal's structure and ground state.", "Without a U, r²SCAN+rVV10 can turn an insulating oxide or halide with moments into a metal.", "r²SCAN+rVV10 can give a metal moments that are too large, or that the real one lacks, and can choose the wrong order."], "caution": "The crystal's structure or ground state is in some doubt; see the notes after the results.", "structure": {"cell": {"a": 9.575, "b": 5.698, "c": 5.718, "beta": 90.49}, "sites": [["Fe", "2a", 0, 0, 0], ["Tc", "4i", 0.3252, 0, 0.2945], ["O", "4i", 0.1456, 0, 0.2502], ["O", "4i", 0.3564, 0, 0.5861], ["O", "8j", 0.1053, 0.2511, 0.8343]], "relaxed_in": "r²SCAN+rVV10", "starting_structure": "a guess, made by putting other elements into another crystal's structure, and relaxing or resizing it with learned potentials"}, "values": {"mean_charges_e": {"Fe": 1.81, "Tc": 2.59, "O": -0.87}, "charges_of_unlike_sites_e": {"O1": -0.9, "O2": -0.77, "O3": -0.91}, "mean_basin_volumes_Å3": {"Fe": 7.9, "Tc": 10.9, "O": 15.8}}, "ground_state": {"method": "r²SCAN+rVV10", "program": "our DFT code", "energy_above_hull_meV_per_atom": 0, "magnetic_order": "ferromagnetic", "kind_of_order_is_decided_in_this_method": false}, "notes_on_the_results": {"notes": ["The remaining notes are on the crystal's structure and ground state.", "The crystal's relaxation moved far from the starting structure.", "The crystal's relaxation began in space group P-3m1 with 11 atoms in the primitive cell, and didn't keep that symmetry.", "The magnetic order is undecided, since the lowest states are too close to rank with confidence.", "The ground state's Fermi level lies about 0.6 eV above a gap of about 1.3 eV, with 1 electron between them for every 11 atoms."]}, "run_times": {"this_property": ["Our DFT code, r²SCAN+rVV10 single point with Bader charges (11 atoms, 588 k-points, spin-polarised): 62 s on 16 vCPUs (Intel Xeon)."]}}